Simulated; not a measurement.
{"formula": "Zr2AgGa3", "space_group": "Cm", "property": "plasma frequency and Fermi velocity", "method": {"name": "r²SCAN", "program": "The DFT code and BoltzTraP2 26.3.1", "known_error": "In our tests on 28 metals, its plasma frequencies missed the measured ones by 13% in the median and were mostly too high, most of all in the magnets Fe and FeSn, at 1.7 and 2.6 times the measured."}, "notes": ["BoltzTraP2 interpolated the bands from 557 irreducible k-points. The sums over the Fermi surface are at 300 K, without spin–orbit coupling. The plasma frequency is Drude's, unscreened. All electrons are taken to have one mean free path λ, which isn't calculated. Correlations that make electrons heavier are left out."], "values": {"plasma_frequency_eV": 3.07, "rms_fermi_velocity_1e5_m_per_s": 4.32, "resistivity_times_mean_free_path_1e-16_ohm_m2": 23.2, "lowest_plasma_frequency_eV": 2.49, "highest_plasma_frequency_eV": 3.73, "resistivity_times_mean_free_path_along_best_axis_1e-16_ohm_m2": 16.3, "resistivity_times_mean_free_path_along_worst_axis_1e-16_ohm_m2": 33.3}, "structure": {"cell": {"a": 10.052, "b": 4.187, "c": 6.661, "beta": 130.05}, "sites": [["Zr", "2a", 0, 0, 0], ["Zr", "2a", 0.0986, 0, 0.6079], ["Ag", "2a", 0.3839, 0, 0.2062], ["Ga", "2a", 0.3868, 0, 0.6144], ["Ga", "2a", 0.7055, 0, 0.4163], ["Ga", "2a", 0.7071, 0, -0.0057]], "relaxed_in": "r²SCAN", "starting_structure": "a guess, made by putting other elements into another crystal's structure, and relaxing or resizing it with learned potentials"}, "ground_state": {"method": "r²SCAN", "program": "dft", "energy_above_hull_meV_per_atom": 71, "magnetic_order": "none"}, "notes_on_the_results": {"notes": ["The plasma frequency is 3.73 eV along c, 2.85 normal to the bc plane and 2.49 along b, with a root mean square of 3.07. On their own k-mesh, these sums have 0.35 states per eV and atom at the Fermi level.", "The resistivity times λ is 16.3 × 10⁻¹⁶ Ω m² at 2° from c, 26.2 at 2° from the normal to the bc plane and 33.3 along b, with a harmonic mean of 23.2."]}, "run_times": {"this_property": ["r²SCAN single point with band energies (6 atoms, 450 k-points, bands at 202 k-points): 26 s on 4 vCPUs (AMD EPYC).", "r²SCAN single point with band energies, 2 runs (6 atoms, 450 k-points): 15 s (bands at 320 k-points) and 16 s (bands at 557 k-points) on 16 vCPUs (AMD EPYC).", "BoltzTraP2, band interpolation and Boltzmann transport, 2 runs (6 atoms, 4 bands): 3 s (202 irreducible k-points) and 3 s (557 irreducible k-points) on 4 vCPUs (AMD EPYC).", "Together these used 10 vCPU-minutes."]}}